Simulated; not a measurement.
{"formula": "Rb6ScSe4", "space_group": "P6_3mc", "property": "orbital make-up of the electronic states", "method": {"name": "r²SCAN+rVV10, with Löwdin's projections of the states", "program": "our DFT code", "known_error": "In our tests on 61 crystals, our DFT code and VASP agreed within 0.05 eV on a centre and 1 point on a share nine times in ten, but another choice of orbitals often changes a share by 10 to 60% of itself, and typically moves a centre by 0.1 eV, or by 0.3 for an early metal's d and 0.7 for a metal's p."}, "notes": ["Our DFT code projects the states on free atoms' orbitals, made orthogonal by Löwdin's method, and our own script averages over energy, so counts and shares are approximate.", "A shell's centre is the mean energy of the middle 80% of its filled states, over all its element's atoms, and its marks are the means around their 10% and 90% points. Its count includes its share of the bonds, so a formally empty shell has one too.", "Energies are from the Fermi level, and states are counted down to −17 eV. A shell may have gaps between its marks, so its centre is a mean and needn't be a level. Weight in a distant band can pull a mark far out, and the centre too.", "Densities of states are of both spins, and are converged to about 5%, except beside narrow peaks and in dips. Those at the Fermi level are averaged over about 0.1 eV, so beside a steep edge they take in its tail.", "The empty d shell of Rb isn't projected on, though those of Ca, Sr and Ba are. So the other atoms' figures take in part of that weight, and can read up to about a fifth higher than they would beside one of those three.", "The d shell of Sc is wide enough to take in part of the neighbours' states, so its weight in the filled states and at the Fermi level can be too high.", "These states are calculated without spin–orbit coupling, which would split Rb 4p and Se 4p."], "caution": "Some of these results are doubtful; see the notes after them.", "structure": {"cell": {"a": 10.92, "c": 8.157}, "sites": [["Rb", "6c", 0.1343, 0.8657, 0], ["Rb", "6c", 0.4706, 0.5294, 0.308], ["Sc", "2b", "1/3", "2/3", 0.7048], ["Se", "2b", "1/3", "2/3", 0.021], ["Se", "6c", 0.2048, 0.7952, 0.602]], "relaxed_in": "r²SCAN+rVV10", "starting_structure": "a guess, made by putting other elements into another crystal's structure, and relaxing or resizing it with learned potentials"}, "values": {"filled_shells": {"Rb 4p": {"electrons_per_atom": 6.0, "centre_eV": -13.6, "lower_mark_eV": -14.0, "upper_mark_eV": -13.3}, "Sc 3d": {"electrons_per_atom": 1.7, "centre_eV": null, "lower_mark_eV": null, "upper_mark_eV": -3.1}, "Se 4p": {"electrons_per_atom": 5.2, "centre_eV": -3.78, "lower_mark_eV": -4.4, "upper_mark_eV": -3.2}}, "states_at_the_fermi_level_per_eV_per_atom": 0.14, "mean_states_per_eV_per_atom_in_ranges_from_the_fermi_level": {"−1.5 to 0 eV": 0.061, "−0.3 to 0 eV": 0.13, "0 to 0.3 eV": 0.13, "0 to 1.5 eV": 0.74}, "shares_at_the_fermi_level_percent": {"Sc 3d": 13, "Se 4p": 3, "the rest": 84}, "states_at_the_fermi_level_per_eV_per_atom_of_its_element": {"Sc 3d": 0.2, "Se 4p": 0.013}}, "ground_state": {"method": "r²SCAN+rVV10", "program": "our DFT code", "energy_above_hull_meV_per_atom": 0, "magnetic_order": "none"}, "notes_on_the_results": {"notes": ["Part of Sc 3d lies far down, among the s bands, which pull its lower mark down to −8.9 eV, and can pull its centre too, which comes out at −3.89 eV, so neither is given as a value.", "Within 1.5 eV of the Fermi level the density of states, per eV and atom and averaged over about 0.1 eV, is highest (1.71) at +1.00 eV. It stays above half of that from +0.53 to +1.18 eV. Unaveraged, it is under 0.002, as in a gap or a very light band, from about −3.08 to −0.78 eV.", "The rest of the states lies in shells that aren't named, such as most elements' outer s, or in no orbital, as between the atoms. At the Fermi level it is so large that the named shells are a poor description. Most metals' empty p shells aren't projected on, so their neighbours' counts and shares take in part of that weight.", "The remaining notes are on the crystal's structure and ground state.", "The ground state's Fermi level lies about 0.8 eV above a gap of about 2.3 eV, with 2 electrons between them for every 22 atoms."]}, "run_times": {"this_property": ["Our DFT code, r²SCAN+rVV10 single point with density of states (22 atoms, 80 k-points, 392-point k-mesh for the density of states): 2.7 min on 16 vCPUs (Intel Xeon)."]}}